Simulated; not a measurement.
{"material": "Fd-3m LiGa(110) on P3m1 CuScS₂(11-20)", "family": "metals on semiconductors and insulators", "design": {"substrate": "CuScS2", "film": "LiGa", "fit": 1}, "method": "One abrupt interface between two stoichiometric slabs in vacuum, at 0 K, with the film strained to the substrate. Indices are on the axes of each space group's standard setting. Each crystal was relaxed beforehand in r²SCAN+rVV10 in VASP. The learned potential PET-MAD ranked its faces and endings, and with D3 chose the arrangement, and but for magnetic metals and some other magnets set the film's thinning and inner displacements and each slab's far face, which DFT holds as they are. r²SCAN+rVV10 in our DFT code (PAW, 480 eV, dipole correction) relaxed up to 6 Å on each side of the interface, and the same atoms of each slab alone, for up to three pairs of endings. The values are those of the pair with the highest work of separation less the cost of its two cuts, which is the potential's less what the bare slabs gain in DFT. Band edges are those of the unstrained bulk crystals in HSE06, plus any spin–orbit shift from r²SCAN in VASP, lined up by the atoms' potentials in each slab's middle, and followed to the interface along any field there.", "check_against_measurements": {"summary": "The barriers were compared with published measurements on 249 pairs, whatever face was measured and with a pair's two barriers related by its measured gap, and were 0.45 eV off for electrons and 0.53 for holes (root mean square), with the largest misses on wide gaps. Their differences between two substrates under one metal beat predicting none, though for electrons only narrowly without the gaps of over 5 eV, but those between two metals on one substrate didn't: they were 0.44 eV off against 0.38, though 70% of those measured at 0.2 eV or more had the right sign. The works were compared with those of 62 pairs, mostly from liquid drops on ceramics or glass and then raised by 28% (the median by which the solid metals' calculated surface energies exceed their liquids' measured surface tensions), and were 0.76 J/m² too high on average, most of all on nitrides, SiC and diamond, and their differences were worse than predicting none (1.04 against 0.54 J/m²). The dipole is unchecked. Where two metals' barriers were calculated to differ by 0.65 eV or more, the measured difference was typically a third of that, so a ranking of metals is the calculation's, and may not hold in real contacts. The 25 electron barriers that were calculated at 0.6 eV or less, with 1.5 eV or more for holes, were 0.5 eV too low on average. About a fifth of the library was added after this comparison: most of its magnets, ordered alloys and semimetals, every crystal of over 24 atoms, and those with Pr, Nd or a noble gas. Eleven electron barriers with those metals, seven of them Cr's, were then 0.77 eV off, or 0.43 without Cr on BN, which was 2.2 eV too low. Three more were stopped unfinished.", "properties": {"electron barrier": {"bar": "missed, with an error in a change of substrate of 0.63 eV, against a bar of 0.40 and 1.31 for predicting no change", "least_change_taken_as_resolved": "0.65 eV"}, "hole barrier": {"bar": "missed, with an error in a change of substrate of 0.80 eV, against a bar of 0.40 and 1.71 for predicting no change", "least_change_taken_as_resolved": "0.8 eV"}}, "failed": {"a barrier's change between two metals on one substrate": "an error of 0.44 eV, against a bar of 0.40 and 0.38 for predicting no change", "work of separation": "an error in a change of 1.04 J/m², against a bar of 0.45 and 0.54 for predicting no change"}}, "known_limit": "Against measurements of liquid metals on crystals with a gap, this method's works of separation did worse than predicting no change. They are those of ideal, clean faces, and can be many times the measured ones, above all on diamond, SiC and nitrides.", "warnings": ["Nothing tests how far the two crystals would react in time, or whether this interface could be grown. Other faces, endings or oxygen contents can give very different values."], "caution": "Some of these results are doubtful; see the notes after them.", "substrate": {"formula": "CuScS2", "space_group": "P3m1", "lattice_lengths_A": [3.725, 3.725, 5.982], "face": "(11-20)", "cells_in_the_ending": 1, "outer_planes_before_relaxing": "CuScS₂, CuScS₂ at 1.9 Å", "on_the_relaxed_bare_face": "each element's outermost atom lies at a depth of 0.0 Å for S, 0.4 Å for Sc and 0.6 Å for Cu", "hse06_gap_eV": 1.85, "r2scan_rvv10_gap_without_spin_orbit_coupling_eV": 1.05, "spin_orbit_coupling_included": true, "bare_ionisation_energy_eV": 5.45, "bare_electron_affinity_eV": 3.61}, "film": {"formula": "LiGa", "space_group": "Fd-3m", "lattice_lengths_A": [6.139, 6.139, 6.139], "face": "(110)", "cells_in_the_ending": 1, "outer_planes_before_relaxing": "Li₂Ga₂, Li₂Ga₂ at 2.2 Å", "on_the_relaxed_bare_face": "each element's outermost atom lies at a depth of 0.0 Å for Li and 0.8 Å for Ga", "note": "The lattice lengths are the unstrained crystal's, and the bare levels the strained film's.", "bare_work_function_eV": 3.87}, "fit": "3 cells of LiGa(110) on 2 of CuScS₂(11-20), with [001] along [0001], in 77.2 Å² and 168 atoms; the film is strained by −0.9% and −2.5% in the plane and +1.0% along its normal", "values": {"electron_barrier_eV": 0.44, "hole_barrier_eV": 1.41, "work_of_separation_J_per_m2": 1.17, "shortest_distance_across_A": 2.29, "interface_dipole_eV": -0.17}, "standard_errors": {}, "definitions": {"electron_barrier_eV": "The substrate's conduction edge less the Fermi level.", "hole_barrier_eV": "The Fermi level less the substrate's valence edge.", "work_of_separation_J_per_m2": "The energy to part the interface into two relaxed slabs, with the film still strained.", "shortest_distance_across_A": "The shortest distance between an atom of the substrate and one of the film.", "interface_dipole_eV": "How far joining raises the film's levels against the substrate's, from where a common vacuum level puts them."}, "search": ["the learned potential PET-MAD, with D3's dispersion, relaxed 32 placings, and has a work of separation of 1.31 J/m² for this one", "CuScS₂ ends, before relaxing and in one cell of its face, in CuScS₂, CuScS₂ at 1.9 Å", "LiGa ends, before relaxing and in one cell of its face, in Li₂Ga₂, Li₂Ga₂ at 2.2 Å"], "other_endings": [], "bonding": "shortest distance across 2.29 Å (Li–S, the film's atom first); contacts within 1.17 times their covalent radii and 0.7 Å of both atoms' shortest: Li–S 7.8 per nm² at 2.29–2.62 Å, Ga–Cu 2.6 per nm² at 2.44–2.54 Å, Ga–S 2.6 per nm² at 2.44–2.51 Å, Li–Cu 9.1 per nm² at 2.51–2.97 Å, Ga–Sc 5.2 per nm² at 2.70–3.09 Å, Li–Sc 3.9 per nm² at 3.09–3.20 Å", "structure": {"cell_A": [[5.982, 0.0, 0.0], [0.0, 12.903, 0.0], [0.0, 0.0, 48.0]], "symbols": "Cu Sc S S Cu Sc S S Cu Sc S S Cu Sc S S Cu Sc S S Cu Sc S S Cu Sc S S Cu Sc S S Cu Sc S S Cu Sc S S Cu Sc S S Cu Sc S S Cu Sc S S Cu Sc S S Cu Sc S S Cu Sc S S Cu Sc S S Cu Sc S S Cu Sc S S Cu Sc S S Cu Sc S S Cu Sc S S Cu Sc S S Cu Sc S S Li Li Ga Ga Li Li Ga Ga Li Li Ga Ga Li Li Ga Ga Li Li Ga Ga Li Li Ga Ga Li Li Ga Ga Li Li Ga Ga Li Li Ga Ga Li Li Ga Ga Li Li Ga Ga Li Li Ga Ga Li Li Ga Ga Li Li Ga Ga Li Li Ga Ga Li Li Ga Ga Li Li Ga Ga Li Li Ga Ga", "substrate_atoms": 96, "positions_from_the_learned_potential_A": [[0.23, 3.69, 7.58], [3.54, 1.04, 7.37], [2.24, 3.06, 6.92], [4.95, 5.47, 7.0], [5.87, 12.84, 8.87], [3.5, 4.26, 8.75], [2.14, 12.85, 9.01], [5.12, 2.17, 8.92], [5.95, 3.25, 10.81], [3.54, 1.07, 10.85], [2.21, 3.23, 10.77], [5.05, 5.38, 10.8], [5.91, 0.0, 12.65], [3.53, 4.3, 12.65], [2.18, 0.0, 12.65], [5.08, 2.15, 12.65], [5.91, 3.23, 14.51], [3.53, 1.08, 14.51], [2.18, 3.23, 14.51], [5.08, 5.38, 14.51], [5.91, 0.0, 16.37], [3.53, 4.3, 16.37], [2.18, 0.0, 16.37], [5.08, 2.15, 16.37], [5.91, 3.23, 18.23], [3.53, 1.08, 18.23], [2.18, 3.23, 18.23], [5.08, 5.38, 18.23], [5.91, 0.0, 20.1], [3.53, 4.3, 20.1], [2.18, 0.0, 20.1], [5.08, 2.15, 20.1], [5.91, 3.23, 21.96], [3.53, 1.08, 21.96], [2.18, 3.23, 21.96], [5.08, 5.38, 21.96], [5.94, 12.86, 23.86], [3.54, 4.3, 23.79], [2.22, 0.04, 23.93], [5.11, 2.13, 23.88], [5.96, 3.29, 25.67], [3.66, 1.08, 25.7], [2.24, 3.15, 25.83], [5.07, 5.4, 25.65], [0.08, 11.37, 27.91], [3.56, 4.6, 27.51], [2.03, 12.7, 27.88], [5.19, 2.34, 27.76], [0.23, 10.14, 7.58], [3.54, 7.5, 7.37], [2.24, 9.51, 6.92], [4.95, 11.92, 7.0], [5.87, 6.39, 8.87], [3.5, 10.71, 8.75], [2.14, 6.4, 9.01], [5.12, 8.62, 8.92], [5.95, 9.7, 10.81], [3.54, 7.52, 10.85], [2.21, 9.68, 10.77], [5.05, 11.83, 10.8], [5.91, 6.45, 12.65], [3.53, 10.75, 12.65], [2.18, 6.45, 12.65], [5.08, 8.6, 12.65], [5.91, 9.68, 14.51], [3.53, 7.53, 14.51], [2.18, 9.68, 14.51], [5.08, 11.83, 14.51], [5.91, 6.45, 16.37], [3.53, 10.75, 16.37], [2.18, 6.45, 16.37], [5.08, 8.6, 16.37], [5.91, 9.68, 18.23], [3.53, 7.53, 18.23], [2.18, 9.68, 18.23], [5.08, 11.83, 18.23], [5.91, 6.45, 20.1], [3.53, 10.75, 20.1], [2.18, 6.45, 20.1], [5.08, 8.6, 20.1], [5.91, 9.68, 21.96], [3.53, 7.53, 21.96], [2.18, 9.68, 21.96], [5.08, 11.83, 21.96], [5.89, 6.49, 23.81], [3.55, 10.75, 23.77], [2.15, 6.38, 23.71], [5.06, 8.62, 23.76], [5.91, 9.75, 25.6], [3.44, 7.52, 25.56], [2.15, 9.69, 25.57], [5.06, 11.88, 25.82], [5.72, 6.4, 27.72], [3.5, 10.51, 27.47], [1.97, 6.45, 27.23], [5.0, 8.54, 27.24], [4.58, 8.64, 41.07], [2.92, 10.79, 41.08], [0.08, 10.79, 40.8], [1.45, 8.64, 40.81], [1.54, 10.79, 38.63], [5.97, 8.64, 38.63], [3.02, 8.64, 38.65], [4.49, 10.79, 38.65], [4.5, 8.64, 36.44], [3.01, 10.79, 36.44], [0.01, 10.79, 36.42], [1.52, 8.64, 36.42], [1.54, 10.78, 34.25], [0.03, 8.64, 34.16], [3.02, 8.64, 34.21], [4.5, 10.79, 34.28], [4.63, 8.62, 31.84], [3.07, 10.79, 32.07], [0.05, 10.78, 32.16], [1.53, 8.67, 31.98], [1.53, 10.9, 29.93], [0.11, 8.71, 29.23], [3.05, 8.75, 29.82], [4.72, 10.9, 29.98], [4.58, 0.04, 41.07], [2.92, 2.19, 41.08], [0.08, 2.19, 40.8], [1.45, 0.04, 40.81], [1.54, 2.19, 38.63], [5.97, 0.04, 38.63], [3.02, 0.04, 38.65], [4.49, 2.19, 38.65], [4.5, 0.04, 36.44], [3.01, 2.19, 36.44], [0.01, 2.19, 36.42], [1.52, 0.04, 36.42], [1.47, 2.21, 34.23], [0.04, 0.03, 34.24], [3.01, 0.05, 34.22], [4.5, 2.18, 34.2], [4.64, 0.05, 32.05], [2.83, 2.22, 32.06], [0.06, 2.21, 31.95], [1.48, 0.01, 32.02], [1.63, 2.21, 27.93], [0.05, 0.47, 29.4], [3.16, 0.05, 30.02], [4.24, 2.29, 30.02], [4.58, 4.34, 41.07], [2.92, 6.49, 41.08], [0.08, 6.49, 40.8], [1.45, 4.34, 40.81], [1.54, 6.49, 38.63], [5.97, 4.34, 38.63], [3.02, 4.34, 38.65], [4.49, 6.49, 38.65], [4.5, 4.34, 36.44], [3.01, 6.49, 36.44], [0.01, 6.49, 36.42], [1.52, 4.34, 36.42], [1.52, 6.49, 34.18], [5.95, 4.36, 34.24], [3.02, 4.34, 34.26], [4.5, 6.51, 34.22], [4.56, 4.35, 31.95], [3.0, 6.51, 31.93], [0.03, 6.49, 32.01], [1.44, 4.38, 32.13], [1.7, 6.5, 29.51], [0.14, 4.21, 29.31], [2.77, 4.25, 30.07], [4.5, 6.38, 29.83]], "relaxed_positions_A": [[0.23, 3.69, 7.58], [3.54, 1.04, 7.37], [2.24, 3.06, 6.92], [4.95, 5.47, 7.0], [5.87, 12.84, 8.87], [3.5, 4.26, 8.75], [2.14, 12.85, 9.01], [5.12, 2.17, 8.92], [5.95, 3.25, 10.81], [3.54, 1.07, 10.85], [2.21, 3.23, 10.77], [5.05, 5.38, 10.8], [5.91, 0.0, 12.65], [3.53, 4.3, 12.65], [2.18, 0.0, 12.65], [5.08, 2.15, 12.65], [5.91, 3.23, 14.51], [3.53, 1.08, 14.51], [2.18, 3.23, 14.51], [5.08, 5.38, 14.51], [5.91, 0.0, 16.37], [3.53, 4.3, 16.37], [2.18, 0.0, 16.37], [5.08, 2.15, 16.37], [5.91, 3.23, 18.23], [3.53, 1.08, 18.23], [2.18, 3.23, 18.23], [5.08, 5.38, 18.23], [5.91, 0.0, 20.1], [3.53, 4.3, 20.1], [2.18, 0.0, 20.1], [5.08, 2.15, 20.1], [5.91, 3.23, 21.96], [3.53, 1.08, 21.96], [2.18, 3.23, 21.96], [5.08, 5.38, 21.96], [5.93, 12.87, 23.88], [3.53, 4.3, 23.82], [2.21, 0.03, 23.9], [5.1, 2.14, 23.87], [5.92, 3.26, 25.69], [3.64, 1.08, 25.72], [2.2, 3.17, 25.78], [5.05, 5.39, 25.63], [0.13, 11.4, 27.9], [3.53, 4.56, 27.5], [2.04, 12.75, 27.86], [5.1, 2.3, 27.7], [0.23, 10.14, 7.58], [3.54, 7.5, 7.37], [2.24, 9.51, 6.92], [4.95, 11.92, 7.0], [5.87, 6.39, 8.87], [3.5, 10.71, 8.75], [2.14, 6.4, 9.01], [5.12, 8.62, 8.92], [5.95, 9.7, 10.81], [3.54, 7.52, 10.85], [2.21, 9.68, 10.77], [5.05, 11.83, 10.8], [5.91, 6.45, 12.65], [3.53, 10.75, 12.65], [2.18, 6.45, 12.65], [5.08, 8.6, 12.65], [5.91, 9.68, 14.51], [3.53, 7.53, 14.51], [2.18, 9.68, 14.51], [5.08, 11.83, 14.51], [5.91, 6.45, 16.37], [3.53, 10.75, 16.37], [2.18, 6.45, 16.37], [5.08, 8.6, 16.37], [5.91, 9.68, 18.23], [3.53, 7.53, 18.23], [2.18, 9.68, 18.23], [5.08, 11.83, 18.23], [5.91, 6.45, 20.1], [3.53, 10.75, 20.1], [2.18, 6.45, 20.1], [5.08, 8.6, 20.1], [5.91, 9.68, 21.96], [3.53, 7.53, 21.96], [2.18, 9.68, 21.96], [5.08, 11.83, 21.96], [5.87, 6.48, 23.82], [3.55, 10.75, 23.8], [2.13, 6.38, 23.69], [5.05, 8.62, 23.76], [5.88, 9.76, 25.61], [3.39, 7.52, 25.57], [2.12, 9.7, 25.57], [5.06, 11.88, 25.81], [5.71, 6.37, 27.71], [3.51, 10.54, 27.48], [1.95, 6.44, 27.22], [4.95, 8.52, 27.21], [4.61, 8.65, 41.12], [2.94, 10.8, 41.13], [0.1, 10.8, 40.85], [1.47, 8.65, 40.86], [1.56, 10.8, 38.68], [6.0, 8.65, 38.68], [3.04, 8.65, 38.7], [4.51, 10.8, 38.7], [4.52, 8.65, 36.49], [3.03, 10.8, 36.49], [0.03, 10.8, 36.47], [1.54, 8.65, 36.47], [1.57, 10.79, 34.29], [0.04, 8.65, 34.18], [3.04, 8.64, 34.24], [4.51, 10.8, 34.32], [4.65, 8.63, 31.83], [3.11, 10.78, 32.08], [0.07, 10.79, 32.19], [1.55, 8.67, 31.98], [1.55, 10.85, 29.97], [0.13, 8.72, 29.18], [3.08, 8.74, 29.78], [4.75, 10.9, 29.98], [4.61, 0.05, 41.12], [2.94, 2.2, 41.13], [0.1, 2.2, 40.85], [1.47, 0.05, 40.86], [1.56, 2.2, 38.68], [6.0, 0.05, 38.68], [3.04, 0.05, 38.7], [4.51, 2.2, 38.7], [4.52, 0.05, 36.49], [3.03, 2.2, 36.49], [0.03, 2.2, 36.47], [1.54, 0.05, 36.47], [1.5, 2.22, 34.27], [0.05, 0.03, 34.27], [3.04, 0.06, 34.27], [4.51, 2.19, 34.23], [4.65, 0.07, 32.07], [2.83, 2.22, 32.09], [0.09, 2.2, 31.99], [1.5, 0.01, 32.06], [1.54, 2.24, 27.89], [0.07, 0.45, 29.47], [3.19, 0.03, 30.01], [4.24, 2.28, 30.05], [4.61, 4.35, 41.12], [2.94, 6.5, 41.13], [0.1, 6.5, 40.85], [1.47, 4.35, 40.86], [1.56, 6.5, 38.68], [6.0, 4.35, 38.68], [3.04, 4.35, 38.7], [4.51, 6.5, 38.7], [4.52, 4.35, 36.49], [3.03, 6.5, 36.49], [0.03, 6.5, 36.47], [1.54, 4.35, 36.47], [1.53, 6.49, 34.21], [5.96, 4.37, 34.27], [3.04, 4.35, 34.3], [4.51, 6.51, 34.26], [4.55, 4.33, 31.96], [3.01, 6.5, 31.96], [0.04, 6.49, 32.02], [1.45, 4.38, 32.16], [1.68, 6.48, 29.52], [0.11, 4.22, 29.4], [2.76, 4.22, 30.06], [4.47, 6.39, 29.81]], "largest_force_eV_per_A": 0.038}, "notes_on_the_results": {"warnings": ["The joined cell has rearranged, moving an atom of Cu in CuScS₂ by 1.6 Å and an atom of Li in LiGa by 2.0 Å, and another search could end elsewhere.", "The crystals have begun to react or mix, and the values include that. These atoms have lost at least half of their shortest bonds to their own crystal, and are bonded to the other: 1 S of CuScS₂ (from Cu to Li) and 1 Li of LiGa (from Ga to S)."]}, "run_times": ["structure search with the learned potential PET-MAD and D3 (168 atoms): 379 s on 16 vCPUs (AMD EPYC).", "r²SCAN+rVV10 potentials and edges of a bulk crystal in our DFT code (4 atoms): 6 s on 16 vCPUs (AMD EPYC).", "HSE06 band edges of a bulk crystal in our DFT code (4 atoms): 11 s on 16 vCPUs (Intel Xeon).", "r²SCAN+rVV10 relaxation of a slab in our DFT code, 3 runs (72 to 168 atoms): 93 to 889 s each on 16 vCPUs (Intel Xeon).", "r²SCAN+rVV10 single point of a slab in our DFT code (168 atoms): 306 s on 60 vCPUs (Intel Xeon).", "r²SCAN+rVV10 single point of a slab in our DFT code, 2 runs (72 to 96 atoms): 82 to 174 s each on 16 vCPUs (Intel Xeon)."]}